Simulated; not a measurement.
{"formula": "SnF3", "space_group": "P4_2/mcm", "property": "elastic stiffness", "method": {"name": "r²SCAN, from the stresses under small strains with the atoms relaxed, at 0 K", "program": "dft", "known_error": "In our tests of r²SCAN on semiconductors and insulators without moments, the bulk modulus was typically 6% from the measured one (167 crystals), and the shear modulus 4%, mostly too high (57)."}, "notes": ["The values leave out spin–orbit coupling.", "The remaining notes are on the crystal's structure and ground state.", "The gap of a halide in r²SCAN is typically 25 to 35% too narrow, by our tests."], "caution": "Some of these results are doubtful; see the notes after them.", "values": {"bulk_modulus_GPa": null, "shear_modulus_GPa": null, "young_modulus_GPa": null, "poisson_ratio": null, "elastically_stable": null, "elastic_constants_GPa": null, "density_g_per_cm3": 4.96}, "structure": {"cell": {"a": 5.101, "c": 9.036}, "sites": [["Sn", "2a", 0, 0, 0], ["Sn", "2d", 0.5, 0.5, 0.25], ["F", "4i", 0.2754, 0.2754, 0], ["F", "8o", 0.1996, 0.1996, 0.3499]], "relaxed_in": "r²SCAN", "starting_structure": "a guess, made by putting other elements into another crystal's structure, and relaxing or resizing it with learned potentials"}, "ground_state": {"method": "r²SCAN", "program": "dft", "energy_above_hull_meV_per_atom": 25, "magnetic_order": "none"}, "notes_on_the_results": {"notes": ["A strain of about 1% moves atoms by up to 0.65 Å, and that cell ends about 5 meV per atom below the relaxed crystal. So the crystal is unstable, or only a small barrier keeps it from a lower structure, and there are no reliable elastic constants. Atoms of the site F2, counting that element's sites in the structure's order, move furthest, one of them roughly along [1−2−1], under the strain ε₂ = −1%, ε₅ = +1.5% (x along a and y in the plane of a and b).", "A linear fit to the stresses all the same gives, in GPa, C₁₁ = 26.1, C₁₂ = 27.3, C₁₃ = 47.5, C₃₃ = 75.4, C₄₄ = 77.5, C₆₆ = 31.9 (atoms relaxed under strains of about 1%, x along a and y in the plane of a and b). By those the crystal would be mechanically unstable, but such a fit can't show that it is. These numbers may be far off, and don't count as results.", "That fit includes the lower structure's stress, so its numbers aren't this crystal's.", "The remaining notes are on the crystal's structure and ground state.", "The crystal lies 25 meV per atom above another structure of this formula, one built by analogy with a form of SnGeF₆, in space group C2/c."]}, "run_times": {"this_property": ["r²SCAN relaxation in a fixed cell for the elastic constants, 4 runs (16 atoms, 72 k-points): from 8 s (5 steps) to 58 s (11 steps) on 16 vCPUs, summing to 91 s."]}}